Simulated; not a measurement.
{"material": "R-3m AgInO₂(11-20) on P6₃/mmc WS₂(0001)", "family": "junctions of semiconductors and insulators", "design": {"substrate": "WS2", "film": "AgInO2", "fit": 1}, "method": "One abrupt interface between two stoichiometric slabs in vacuum, at 0 K, with the film strained to the substrate. Indices are on the axes of each space group's standard setting. Each crystal was relaxed beforehand in r²SCAN+rVV10 in VASP. The learned potential PET-MAD ranked its faces and endings, and with D3 chose the arrangement, and but for magnetic metals and some other magnets set the film's thinning and inner displacements and each slab's far face, which DFT holds as they are. r²SCAN+rVV10 in our DFT code (PAW, 480 eV, dipole correction) relaxed up to 6 Å on each side of the interface, and the same atoms of each slab alone, for up to three pairs of endings. The values are those of the pair with the highest work of separation less the cost of its two cuts, which is the potential's less what the bare slabs gain in DFT. Band edges are those of the unstrained bulk crystals in HSE06, plus any spin–orbit shift from r²SCAN in VASP, lined up by the atoms' potentials in each slab's middle, and followed to the interface along any field there.", "check_against_measurements": {"summary": "The valence offsets were compared with published measurements on 103 pairs, whatever face was measured, and the conduction offsets on 40, many of them derived from measured gaps. They were 0.91 and 0.93 eV off (root mean square). Half of the valence offsets were within 0.38 eV, but 19 missed by over 1 eV, and the worst by 3.9 eV. Sorted afterwards, those with a face that is said to be made neutral by a partly filled plane, or with a warning of a field, did no better than predicting no change, and those with a gap of over 6 eV were about 1.2 eV off. The work and the dipole are unchecked. About a fifth of the library was added after this comparison: most of its magnets, ordered alloys and semimetals, every crystal of over 24 atoms, and those with Pr, Nd or a noble gas.", "properties": {"valence offset": {"bar": "missed, with a mean error in a change of 0.92 eV, against a bar of 0.35 and 1.76 for predicting no change", "least_change_taken_as_resolved": "0.95 eV"}, "conduction offset": {"bar": "missed, with a mean error in a change of 0.70 eV, against a bar of 0.35 and 1.42 for predicting no change", "least_change_taken_as_resolved": "0.95 eV"}}}, "known_limit": "Our DFT code often warns that a k-mesh, which is shifted off Γ, lacks the crystal's symmetry. For 107 bulk crystals with that warning, the HSE06 gaps were within 0.1 eV of VASP's. Its effect on the slabs is untested.", "warnings": ["Nothing tests how far the two crystals would react in time, or whether this interface could be grown. Other faces, endings or oxygen contents can give very different values."], "substrate": {"formula": "WS2", "space_group": "P6_3/mmc", "lattice_lengths_A": [3.167, 3.167, 12.419], "face": "(0001)", "cells_in_the_ending": 1, "outer_planes_before_relaxing": "S, W at 1.6 Å", "on_the_relaxed_bare_face": "each element's outermost atom lies at a depth of 0.0 Å for S and 1.6 Å for W", "hse06_gap_eV": 1.5, "r2scan_rvv10_gap_without_spin_orbit_coupling_eV": 1.11, "spin_orbit_coupling_included": true, "bare_ionisation_energy_eV": 5.46, "bare_electron_affinity_eV": 3.95}, "film": {"formula": "AgInO2", "space_group": "R-3m", "lattice_lengths_A": [3.275, 3.275, 18.912], "face": "(11-20)", "cells_in_the_ending": 1, "outer_planes_before_relaxing": "AgInO₂, AgInO₂ at 1.6 Å", "on_the_relaxed_bare_face": "each element's outermost atom lies at a depth of 0.0 Å for O, 0.2 Å for In and 0.2 Å for Ag", "note": "The lattice lengths are the unstrained crystal's, and the bare levels the strained film's.", "hse06_gap_eV": 1.62, "r2scan_rvv10_gap_without_spin_orbit_coupling_eV": 0.7, "spin_orbit_coupling_included": true, "bare_ionisation_energy_eV": 5.92, "bare_electron_affinity_eV": 4.3}, "fit": "2 cells of AgInO₂(11-20) on 8 of WS₂(0001), with [1-10-1] along [11-20], in 69.5 Å² and 208 atoms; the film is strained by +1.0% and −3.8% in the plane and +1.9% along its normal", "values": {"valence_offset_eV": -0.23, "conduction_offset_eV": -0.11, "work_of_separation_J_per_m2": 0.48, "shortest_distance_across_A": 2.84, "interface_dipole_eV": 0.23, "alignment": "between types I and II, as the two conduction edges are nearly level"}, "standard_errors": {}, "definitions": {"valence_offset_eV": "The film's valence edge less the substrate's.", "conduction_offset_eV": "The film's conduction edge less the substrate's.", "work_of_separation_J_per_m2": "The energy to part the interface into two relaxed slabs, with the film still strained.", "shortest_distance_across_A": "The shortest distance between an atom of the substrate and one of the film.", "interface_dipole_eV": "How far joining raises the film's levels against the substrate's, from where a common vacuum level puts them."}, "search": ["the learned potential PET-MAD, with D3's dispersion, relaxed 32 placings, and has a work of separation of 0.55 J/m² for this one", "WS₂ ends, before relaxing and in one cell of its face, in S, W at 1.6 Å", "AgInO₂ ends, before relaxing and in one cell of its face, in AgInO₂, AgInO₂ at 1.6 Å"], "other_endings": [], "bonding": "shortest distance across 2.84 Å (In–S, the film's atom first); contacts within 1.17 times their covalent radii and 0.7 Å of both atoms' shortest: In–S 1.4 per nm² at 2.84 Å", "structure": {"cell_A": [[-6.335, 0.0, 0.0], [3.167, -10.972, 0.0], [0.0, 0.0, 60.48]], "symbols": "S W S S W S S W S S W S S W S S W S S W S S W S S W S S W S S W S S W S S W S S W S S W S S W S S W S S W S S W S S W S S W S S W S S W S S W S S W S S W S S W S S W S S W S S W S S W S S W S Ag In O O Ag In O O Ag In O O Ag In O O Ag In O O Ag In O O Ag In O O Ag In O O Ag In O O Ag In O O Ag In O O Ag In O O Ag In O O Ag In O O Ag In O O Ag In O O Ag In O O Ag In O O Ag In O O Ag In O O Ag In O O Ag In O O Ag In O O Ag In O O Ag In O O Ag In O O Ag In O O Ag In O O", "substrate_atoms": 96, "positions_from_the_learned_potential_A": [[0.0, -7.32, 7.23], [-1.58, -6.4, 8.79], [0.0, -7.31, 10.36], [-1.58, -6.4, 13.41], [0.0, -7.31, 14.97], [-1.58, -6.4, 16.53], [0.0, -7.31, 19.62], [-1.58, -6.4, 21.18], [0.0, -7.31, 22.74], [-1.59, -6.39, 25.8], [-0.0, -7.31, 27.35], [-1.59, -6.41, 28.92], [-1.58, -4.57, 7.23], [-3.17, -3.66, 8.79], [-1.58, -4.57, 10.36], [-3.17, -3.66, 13.41], [-1.58, -4.57, 14.97], [-3.17, -3.66, 16.53], [-1.58, -4.57, 19.62], [-3.17, -3.66, 21.18], [-1.58, -4.57, 22.74], [-3.17, -3.66, 25.81], [-1.58, -4.57, 27.38], [-3.18, -3.65, 28.94], [-3.17, -1.83, 7.23], [-4.75, -0.92, 8.79], [-3.17, -1.83, 10.36], [-4.75, -0.91, 13.41], [-3.17, -1.83, 14.97], [-4.75, -0.91, 16.53], [-3.17, -1.83, 19.62], [-4.75, -0.91, 21.18], [-3.17, -1.83, 22.74], [-4.74, -0.92, 25.8], [-3.16, -1.82, 27.37], [-4.74, -0.9, 28.92], [-3.17, -7.32, 7.23], [1.58, -6.4, 8.79], [-3.17, -7.31, 10.36], [1.58, -6.4, 13.41], [-3.17, -7.31, 14.97], [1.58, -6.4, 16.53], [-3.17, -7.31, 19.62], [1.58, -6.4, 21.18], [-3.17, -7.31, 22.74], [1.58, -6.4, 25.8], [-3.17, -7.31, 27.36], [1.57, -6.42, 28.92], [-4.75, -4.57, 7.23], [-0.0, -3.66, 8.79], [-4.75, -4.57, 10.36], [0.0, -3.66, 13.41], [-4.75, -4.57, 14.97], [0.0, -3.66, 16.53], [-4.75, -4.57, 19.62], [0.0, -3.66, 21.18], [-4.75, -4.57, 22.74], [0.0, -3.66, 25.82], [-4.75, -4.58, 27.38], [0.01, -3.66, 28.95], [0.0, -1.83, 7.23], [-1.58, -0.92, 8.79], [0.0, -1.83, 10.36], [-1.58, -0.91, 13.41], [0.0, -1.83, 14.97], [-1.58, -0.91, 16.53], [0.0, -1.83, 19.62], [-1.58, -0.91, 21.18], [0.0, -1.83, 22.74], [-1.57, -0.92, 25.8], [0.02, -1.83, 27.37], [-1.57, -0.92, 28.92], [1.58, -10.06, 7.23], [-0.0, -9.14, 8.79], [1.58, -10.06, 10.36], [0.0, -9.14, 13.41], [1.58, -10.06, 14.97], [0.0, -9.14, 16.53], [1.58, -10.06, 19.62], [0.0, -9.14, 21.18], [1.58, -10.06, 22.74], [0.01, -9.15, 25.8], [1.6, -10.07, 27.36], [0.0, -9.14, 28.89], [-1.58, -10.06, 7.23], [-3.17, -9.14, 8.79], [-1.58, -10.06, 10.36], [-3.17, -9.14, 13.41], [-1.58, -10.06, 14.97], [-3.17, -9.14, 16.53], [-1.58, -10.06, 19.62], [-3.17, -9.14, 21.18], [-1.58, -10.06, 22.74], [-3.17, -9.14, 25.8], [-1.59, -10.06, 27.35], [-3.16, -9.14, 28.93], [-3.08, -9.15, 53.07], [-3.87, -0.92, 53.08], [-1.18, -9.95, 53.25], [1.35, -8.35, 53.24], [-0.7, -0.91, 51.4], [0.09, -9.15, 51.66], [-0.39, -7.07, 51.5], [-2.6, -0.25, 51.5], [-3.08, -9.15, 49.89], [-3.87, -0.92, 49.88], [-1.15, -9.77, 49.91], [1.32, -8.52, 49.91], [-0.71, -0.92, 48.24], [0.08, -9.15, 48.24], [-0.35, -7.02, 48.24], [-2.64, -0.3, 48.24], [-3.08, -9.15, 46.57], [-3.87, -0.92, 46.57], [-1.15, -9.76, 46.57], [1.31, -8.53, 46.57], [-0.71, -0.92, 44.9], [0.08, -9.15, 44.9], [-0.35, -7.02, 44.9], [-2.64, -0.3, 44.9], [-3.08, -9.15, 43.23], [-3.87, -0.92, 43.23], [-1.15, -9.76, 43.23], [1.31, -8.53, 43.23], [-0.71, -0.92, 41.56], [0.08, -9.15, 41.56], [-0.35, -7.02, 41.56], [-2.64, -0.3, 41.56], [-3.08, -9.15, 39.89], [-3.87, -0.92, 39.89], [-1.15, -9.76, 39.89], [1.31, -8.53, 39.89], [-0.71, -0.92, 38.22], [0.08, -9.15, 38.22], [-0.35, -7.02, 38.23], [-2.64, -0.3, 38.22], [-3.08, -9.15, 36.55], [-3.87, -0.92, 36.56], [-1.15, -9.76, 36.56], [1.31, -8.53, 36.55], [-0.72, -0.92, 34.9], [0.08, -9.15, 34.91], [-0.35, -7.03, 34.9], [-2.66, -0.29, 34.89], [-3.1, -9.15, 33.36], [-3.91, -0.91, 33.17], [-1.2, -9.79, 33.29], [1.34, -8.5, 33.28], [-2.27, -6.36, 31.76], [0.06, -9.14, 31.68], [-0.38, -7.16, 31.63], [-2.66, -0.14, 31.6], [-1.49, -3.66, 53.07], [0.88, -6.4, 53.08], [0.41, -4.46, 53.25], [-3.4, -2.86, 53.24], [-2.29, -6.4, 51.4], [-4.67, -3.66, 51.66], [-5.14, -1.58, 51.5], [-4.19, -5.74, 51.5], [-1.5, -3.66, 49.89], [0.88, -6.4, 49.88], [0.44, -4.29, 49.91], [-3.43, -3.03, 49.91], [-2.29, -6.41, 48.24], [-4.67, -3.66, 48.24], [-5.11, -1.53, 48.24], [-4.23, -5.79, 48.24], [-1.5, -3.66, 46.57], [0.88, -6.4, 46.57], [0.44, -4.27, 46.57], [-3.44, -3.05, 46.57], [-2.29, -6.41, 44.9], [-4.67, -3.66, 44.9], [-5.11, -1.53, 44.9], [-4.23, -5.79, 44.9], [-1.5, -3.66, 43.23], [0.88, -6.4, 43.23], [0.44, -4.27, 43.23], [-3.44, -3.05, 43.23], [-2.29, -6.41, 41.56], [-4.67, -3.66, 41.56], [-5.11, -1.53, 41.56], [-4.23, -5.79, 41.56], [-1.5, -3.66, 39.89], [0.88, -6.4, 39.89], [0.44, -4.27, 39.89], [-3.44, -3.05, 39.89], [-2.29, -6.41, 38.22], [-4.67, -3.66, 38.22], [-5.11, -1.53, 38.23], [-4.23, -5.79, 38.22], [-1.5, -3.66, 36.55], [0.88, -6.4, 36.56], [0.44, -4.27, 36.56], [-3.44, -3.05, 36.55], [-2.29, -6.4, 34.9], [-4.67, -3.66, 34.9], [-5.12, -1.54, 34.91], [-4.22, -5.77, 34.9], [-1.51, -3.66, 33.38], [0.89, -6.4, 33.17], [0.39, -4.32, 33.29], [-3.41, -3.0, 33.28], [-0.77, -0.93, 31.75], [-4.68, -3.66, 31.67], [-5.22, -1.71, 31.67], [-4.16, -5.6, 31.65]], "relaxed_positions_A": [[0.0, -7.32, 7.23], [-1.58, -6.4, 8.79], [0.0, -7.31, 10.36], [-1.58, -6.4, 13.41], [0.0, -7.31, 14.97], [-1.58, -6.4, 16.53], [0.0, -7.31, 19.62], [-1.58, -6.4, 21.18], [0.0, -7.31, 22.74], [-1.59, -6.39, 25.81], [-0.0, -7.3, 27.36], [-1.59, -6.41, 28.93], [-1.58, -4.57, 7.23], [-3.17, -3.66, 8.79], [-1.58, -4.57, 10.36], [-3.17, -3.66, 13.41], [-1.58, -4.57, 14.97], [-3.17, -3.66, 16.53], [-1.58, -4.57, 19.62], [-3.17, -3.66, 21.18], [-1.58, -4.57, 22.74], [-3.17, -3.66, 25.83], [-1.58, -4.58, 27.4], [-3.17, -3.65, 28.96], [-3.17, -1.83, 7.23], [-4.75, -0.92, 8.79], [-3.17, -1.83, 10.36], [-4.75, -0.91, 13.41], [-3.17, -1.83, 14.97], [-4.75, -0.91, 16.53], [-3.17, -1.83, 19.62], [-4.75, -0.91, 21.18], [-3.17, -1.83, 22.74], [-4.75, -0.92, 25.81], [-3.17, -1.82, 27.38], [-4.74, -0.9, 28.94], [-3.17, -7.32, 7.23], [1.58, -6.4, 8.79], [-3.17, -7.31, 10.36], [1.58, -6.4, 13.41], [-3.17, -7.31, 14.97], [1.58, -6.4, 16.53], [-3.17, -7.31, 19.62], [1.58, -6.4, 21.18], [-3.17, -7.31, 22.74], [1.59, -6.39, 25.8], [-3.17, -7.31, 27.37], [1.57, -6.42, 28.94], [-4.75, -4.57, 7.23], [-0.0, -3.66, 8.79], [-4.75, -4.57, 10.36], [0.0, -3.66, 13.41], [-4.75, -4.57, 14.97], [0.0, -3.66, 16.53], [-4.75, -4.57, 19.62], [0.0, -3.66, 21.18], [-4.75, -4.57, 22.74], [0.0, -3.66, 25.83], [-4.75, -4.58, 27.39], [0.01, -3.66, 28.96], [0.0, -1.83, 7.23], [-1.58, -0.92, 8.79], [0.0, -1.83, 10.36], [-1.58, -0.91, 13.41], [0.0, -1.83, 14.97], [-1.58, -0.91, 16.53], [0.0, -1.83, 19.62], [-1.58, -0.91, 21.18], [0.0, -1.83, 22.74], [-1.58, -0.92, 25.81], [0.01, -1.82, 27.38], [-1.57, -0.92, 28.94], [1.58, -10.06, 7.23], [-0.0, -9.14, 8.79], [1.58, -10.06, 10.36], [0.0, -9.14, 13.41], [1.58, -10.06, 14.97], [0.0, -9.14, 16.53], [1.58, -10.06, 19.62], [0.0, -9.14, 21.18], [1.58, -10.06, 22.74], [0.01, -9.15, 25.81], [1.6, -10.07, 27.37], [0.01, -9.14, 28.91], [-1.58, -10.06, 7.23], [-3.17, -9.14, 8.79], [-1.58, -10.06, 10.36], [-3.17, -9.14, 13.41], [-1.58, -10.06, 14.97], [-3.17, -9.14, 16.53], [-1.58, -10.06, 19.62], [-3.17, -9.14, 21.18], [-1.58, -10.06, 22.74], [-3.17, -9.14, 25.81], [-1.59, -10.06, 27.37], [-3.16, -9.14, 28.94], [-3.08, -9.14, 53.12], [-3.87, -0.92, 53.13], [-1.18, -9.95, 53.3], [1.35, -8.35, 53.29], [-0.71, -0.91, 51.45], [0.08, -9.15, 51.71], [-0.39, -7.07, 51.55], [-2.6, -0.25, 51.55], [-3.08, -9.15, 49.94], [-3.88, -0.92, 49.93], [-1.15, -9.77, 49.96], [1.31, -8.52, 49.96], [-0.71, -0.92, 48.29], [0.08, -9.15, 48.29], [-0.36, -7.02, 48.29], [-2.65, -0.3, 48.29], [-3.09, -9.15, 46.62], [-3.88, -0.92, 46.62], [-1.15, -9.76, 46.62], [1.31, -8.53, 46.62], [-0.71, -0.92, 44.95], [0.08, -9.15, 44.95], [-0.36, -7.02, 44.95], [-2.65, -0.3, 44.95], [-3.09, -9.15, 43.28], [-3.88, -0.92, 43.28], [-1.15, -9.76, 43.28], [1.31, -8.53, 43.28], [-0.71, -0.92, 41.61], [0.08, -9.15, 41.61], [-0.36, -7.02, 41.61], [-2.65, -0.3, 41.61], [-3.09, -9.15, 39.94], [-3.88, -0.92, 39.94], [-1.15, -9.76, 39.94], [1.31, -8.53, 39.94], [-0.71, -0.92, 38.27], [0.08, -9.15, 38.27], [-0.36, -7.02, 38.28], [-2.65, -0.3, 38.27], [-3.09, -9.15, 36.6], [-3.88, -0.92, 36.6], [-1.15, -9.76, 36.61], [1.31, -8.53, 36.6], [-0.72, -0.92, 34.94], [0.08, -9.15, 34.97], [-0.36, -7.03, 34.93], [-2.65, -0.29, 34.93], [-3.09, -9.15, 33.41], [-3.9, -0.91, 33.21], [-1.2, -9.79, 33.34], [1.34, -8.5, 33.33], [-2.28, -6.38, 31.83], [0.06, -9.14, 31.75], [-0.38, -7.17, 31.64], [-2.66, -0.14, 31.61], [-1.5, -3.66, 53.12], [0.88, -6.4, 53.13], [0.41, -4.46, 53.3], [-3.4, -2.86, 53.29], [-2.29, -6.4, 51.45], [-4.67, -3.66, 51.71], [-5.15, -1.58, 51.55], [-4.19, -5.74, 51.55], [-1.5, -3.66, 49.94], [0.87, -6.4, 49.93], [0.44, -4.29, 49.96], [-3.44, -3.03, 49.96], [-2.3, -6.41, 48.29], [-4.67, -3.66, 48.29], [-5.11, -1.53, 48.29], [-4.23, -5.79, 48.29], [-1.5, -3.66, 46.62], [0.87, -6.4, 46.62], [0.43, -4.27, 46.62], [-3.44, -3.05, 46.62], [-2.3, -6.41, 44.95], [-4.67, -3.66, 44.95], [-5.11, -1.53, 44.95], [-4.23, -5.79, 44.95], [-1.5, -3.66, 43.28], [0.87, -6.4, 43.28], [0.43, -4.27, 43.28], [-3.44, -3.05, 43.28], [-2.3, -6.41, 41.61], [-4.67, -3.66, 41.61], [-5.11, -1.53, 41.61], [-4.23, -5.79, 41.61], [-1.5, -3.66, 39.94], [0.87, -6.4, 39.94], [0.43, -4.27, 39.94], [-3.44, -3.05, 39.94], [-2.3, -6.41, 38.27], [-4.67, -3.66, 38.27], [-5.11, -1.53, 38.28], [-4.23, -5.79, 38.27], [-1.5, -3.66, 36.6], [0.87, -6.4, 36.6], [0.43, -4.27, 36.61], [-3.44, -3.05, 36.6], [-2.29, -6.4, 34.94], [-4.67, -3.66, 34.96], [-5.12, -1.54, 34.94], [-4.23, -5.78, 34.93], [-1.51, -3.66, 33.41], [0.88, -6.4, 33.21], [0.39, -4.31, 33.33], [-3.41, -3.0, 33.32], [-0.76, -0.93, 31.82], [-4.68, -3.66, 31.74], [-5.19, -1.71, 31.67], [-4.18, -5.61, 31.65]], "largest_force_eV_per_A": 0.037}, "run_times": ["structure search with the learned potential PET-MAD and D3 (208 atoms): 341 s on 16 vCPUs (AMD EPYC).", "r²SCAN+rVV10 potentials and edges of a bulk crystal in our DFT code, 2 runs (4 to 6 atoms): 7 s each on 16 vCPUs (AMD EPYC, Intel Xeon).", "HSE06 band edges of a bulk crystal in our DFT code, 2 runs (4 to 6 atoms): 6 to 10 s each on 16 vCPUs (AMD EPYC).", "r²SCAN+rVV10 relaxation of a slab in our DFT code, 3 runs (96 to 208 atoms): 58 to 985 s each on 16 vCPUs (Intel Xeon).", "r²SCAN+rVV10 single point of a slab in our DFT code, 3 runs (96 to 208 atoms): 81 to 663 s each on 16 vCPUs (Intel Xeon)."]}